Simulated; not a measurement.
{"reaction": "SiHCl3 + GeH4 → SiH2Cl2 + GeH3Cl", "what": "Exchange of ligands in the gas: Cl on Si changes places with H on the Ge of GeH4.", "about": "One reaction of two uncharged molecules in the gas. The first is a precursor for atomic layer or chemical vapour deposition, a fragment of one or the product of its earlier exchanges, and the other a co-reactant, etchant, by-product or radical that it may meet. Such reactions run where doses overlap, and are only analogues of those on a surface. The reaction was listed by rule, so the same pair may react faster in another way, and its molecules may never have been made. Each is taken as a monomer, though some, such as BH3 and many of Al's, dimerise. Formulas show which atoms are joined, and no multiple bonds.", "method": {"program": "PySCF 2.15.1, in Gaussian basis sets with density fitting. Elements beyond Kr have scalar-relativistic core potentials, and lighter ones no relativity.", "search": "The learned potential OrbMol-v2 searched each molecule's shapes, conformers and spins. It sought the path from random guesses with the bonds half made, and by drawing the free molecules together, and followed each saddle down on both sides. Isomers of one complex are taken to interconvert freely.", "structures": "The lowest few forms of each molecule and the lowest path's saddles were relaxed in ωB97X-D3(BJ), in def2-TZVP with def2-SVP on C and H. So were that path's intermediates, and the reactants' complex and the deepest one where the potential binds them by over 34 kJ/mol, in one whole spin. That functional also gave the harmonic vibrations (by finite differences), the dipoles, the Mayer bond orders and the Hirshfeld charges, whose free atoms are spherical, spin-restricted Hartree–Fock ones.", "energies": "Single points on those structures in def2-TZVPD, with no counterpoise correction. ωB97M-V is the main method, and each molecule has the spin that is lowest in it. Open shells are unrestricted, and so is a singlet saddle, pair's complex or molecule with a partly filled d shell, where ωB97X-D3(BJ) finds that lower. Those states were tested for stability only in that functional, from which the others start. The d⁰ molecules of Cr, Ru and Os were tested too, unless a doubt says otherwise, but are taken as open shells only where all four functionals prefer that by 8 kJ/mol or more, since exact exchange favours it. Other singlet molecules are restricted and untested. r²SCAN has no exact exchange, and usually puts barriers too low. Spin–orbit coupling is left out, but for the levels of free O, OH and halogen atoms, which are from separate first-order PBE0 runs in our DFT code.", "CCSD(T)": "On restricted Hartree–Fock orbitals with a frozen core, in def2-TZVPP, plus MP2's change on going to def2-QZVPP. It isn't extrapolated to a complete basis. Transition metals' outer s and p shells, and the d shells of Ga to Br and In to I, are correlated in these valence bases with no counterpoise correction, which overbinds their saddles and complexes (by up to 26 kJ/mol, or 39%, in a few tests in MP2).", "thermal_terms": "Ideal gases at 1 bar, of rigid rotors with unscaled harmonic vibrations, each in one conformer. The entropy of modes under about 100 cm⁻¹ is damped by Grimme's formula. All the methods share these terms.", "rates": "Transition-state theory from the free reactants over each saddle, with Eckart's tunnelling. That is in series with their meeting, as hard spheres 5 Å across, and with the products' parting, by detailed balance with such a meeting (or for a single product, with its falling apart at kT/h). They're forward rates, in the limit of high pressure, with any complex in a steady state. An error of 10 kJ/mol changes one eightfold at 300 °C. The shared entropies' error can be tenfold too, and isn't in the spread."}, "known_errors": ["Against measurements on small molecules, ωB97M-V missed three of our five marks. Its reaction enthalpies are off by 7 kJ/mol on average (8%) in 27 cases with no transition metal, which passed, and by 20 (24%) in 14 with one, which missed. Its 16 rates of abstraction are off threefold on average, which passed. Its 12 other rates are off twentyfold, and their changes between like cases by 106%, which missed. The worst are its only two of transition metals: Ti(NMe2)4 with NH3 is ten million times too slow, for no known reason, and Fe(CO)4 with H2, which changes spin, 20,000 times too fast. Its 20 activation energies are off by 7 kJ/mol (42%), which missed. In that order CCSD(T), which lacks that Ti case, is off by 6%, 16%, elevenfold, eightfold and 21%. Four more cases have no calculated rate. Nearly all the rates are of silanes and germanes, and none is of Mo, W, Ru, Rh or Ir, nor of an exchange between centres, a silylation, an addition to an oxo or a transfer of O.", "In 47 random cases with a rate, most of them small, a separate search from other random starts gave one over ten times higher in 1 (2%), by 300,000 times, and over ten times lower in 2.", "DFT refines only the potential's lowest saddle for a stage, unless that fails. "], "molecules": {"SiHCl3": {"spin": "singlet", "reacting_bonds": ["Si–Cl 2.03 Å, order 1.22"], "charges_e": ["Si +0.35"], "dipole_D": 0.83, "symmetry_number": 3}, "GeH4": {"spin": "singlet", "reacting_bonds": ["Ge–H 1.53 Å, order 0.96"], "charges_e": ["Ge +0.24"], "dipole_D": 0.0, "symmetry_number": 12}, "SiH2Cl2": {"spin": "singlet", "reacting_bonds": ["Si–H 1.47 Å, order 0.94"], "charges_e": ["Si +0.35"], "dipole_D": 1.23, "symmetry_number": 2}, "GeH3Cl": {"spin": "singlet", "reacting_bonds": ["Ge–Cl 2.15 Å, order 1.01"], "charges_e": ["Ge +0.33"], "dipole_D": 2.04, "symmetry_number": 3}}, "reaction_enthalpy_at_298_K_kJ_mol": {"ωB97M-V": 29.3, "PW6B95-D3(BJ)": 27.0, "PBE0-D3(BJ)": 28.1, "r²SCAN-D4": 31.2, "CCSD(T)": 29.1, "range": "4.2 kJ/mol, 15% of their mean size", "signs": "agree"}, "of_which_zero_point_kJ_mol": 3.3, "reaction_entropy_at_298_K_J_mol_K": 19.3, "ωB97M-V_reaction_free_energy_at_1_bar_kJ_mol": {"100 °C": 22.1, "200 °C": 20.1, "300 °C": 18.3, "400 °C": 16.4}, "paths": [{"whole_spin": "singlet", "tries": 192, "path": "The lowest found. A lower one may exist.", "stages": [{"saddle_between": "the reactants' complex and the products' complex, by descents in DFT", "imaginary_mode_cm-1": "283i", "enthalpy_over_the_free_reactants_at_298_K_kJ_mol": {"ωB97M-V": 198.1, "PW6B95-D3(BJ)": 186.0, "PBE0-D3(BJ)": 183.5, "r²SCAN-D4": 189.0, "CCSD(T)": 208.0, "range": "24.5 kJ/mol, 13% of their mean size", "signs": "agree"}, "of_which_zero_point_kJ_mol": 5.0, "entropy_at_298_K_J_mol_K": -130.7, "parting": ["Si–Cl 2.39 Å, order 0.63", "Ge–H 1.77 Å, order 0.36"], "forming": ["Si–H 1.56 Å, order 0.57", "Ge–Cl 2.56 Å, order 0.43"], "other_bonds_between_the_two": ["Si–Ge 3.02 Å, order 0.17"], "charge_on_the_first_reactants_atoms_e": -0.21, "structure_Å": "Cl 0.00 0.00 0.00; Si -1.50 0.28 1.35; H -2.85 -0.17 1.00; Cl -1.82 2.35 1.23; Cl -1.21 -1.89 2.29; Ge 0.21 -0.35 3.76; H -0.93 0.59 2.77; H -0.21 -1.31 4.87; H 1.41 -0.68 2.90; H 0.36 1.06 4.38"}]}], "rates": {"°C": [100, 200, 300, 400], "log10_rate_constant_cm3_per_molecule_and_s": {"ωB97M-V": [-41.0, -35.1, -31.1, -28.4], "PW6B95-D3(BJ)": [-39.3, -33.7, -30.0, -27.4], "PBE0-D3(BJ)": [-39.0, -33.4, -29.8, -27.2], "r²SCAN-D4": [-39.7, -34.0, -30.3, -27.7], "CCSD(T)": [-42.4, -36.1, -32.0, -29.1], "range": [3.4, 2.7, 2.2, 1.9]}, "ωB97M-V_log10_chance_per_collision": [-31.5, -25.6, -21.7, -19.0], "ωB97M-V_limited_at_300_°C_by": "a saddle", "ωB97M-V_tunnelling_factor_at_the_highest_saddle": [1.1, 1.0, 1.0, 1.0]}, "run_times": ["search over shapes, conformers and spins, with the learned potential OrbMol-v2, 4 runs (5 atoms): 10 to 15 s each on 4 vCPUs (AMD EPYC, Intel Xeon).", "ωB97X-D3(BJ) relaxations and vibrations, and single points in four functionals, in PySCF (5 atoms): 83 s on 8 vCPUs (Intel Xeon).", "ωB97X-D3(BJ) relaxations and vibrations, and single points in four functionals, in PySCF, 3 runs (5 atoms): 24 to 82 s each on 4 vCPUs (AMD EPYC).", "search for a reaction's path, with the learned potential OrbMol-v2, 2 runs (10 atoms): 209 to 313 s each on 16 vCPUs (AMD EPYC).", "ωB97X-D3(BJ) saddle search and vibrations, and single points in four functionals, in PySCF (10 atoms): 1,503 s on 8 vCPUs (AMD EPYC).", "CCSD(T) in a triple-zeta basis, and MP2 in that and a quadruple-zeta one, in PySCF (10 atoms): 828 s on 16 vCPUs (AMD EPYC).", "CCSD(T) in a triple-zeta basis, and MP2 in that and a quadruple-zeta one, in PySCF, 4 runs (5 atoms): 41 to 143 s each on 4 vCPUs (AMD EPYC)."]}